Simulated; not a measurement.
{"film": "amorphous In–Zn oxide (In:Zn = 1:3)", "defect": "one H in an oxygen vacancy", "series": "Single H atoms in oxygen vacancies in amorphous In–Zn oxide (In:Zn = 1:3), from site to site", "method": "Plane-wave PAW DFT in our DFT code, at the one k-point (¼, ¼, ¼) and at the film's own fixed lattice. r²SCAN found the structures, with the middle of a smooth cutoff at 330 eV in the searches and then at 540 eV. HSE06, DD-PBE0 and HISS are single points at those structures, at 510 eV. DD-PBE0 has 1/ε∞ = 0.252 of exact exchange, by the film's calculated ε∞, and HISS is a double range-separated hybrid. An even number of electrons was relaxed without spin, and then tested for a lower magnetic state in r²SCAN, but in the hybrids only at saddles with a narrow gap. \"HSE06, relaxed\" is no single point, but has each structure converged again in HSE06. At each charge DFT relaxed starting structures about the site, and for a full shell that stayed there a learned potential proposed more. The lowest form at the site was taken, which needn't be the lowest in the cell. Where hops were searched, it then settled, step by step, into any lower minimum that it reaches with its electrons kept, either over less than 0.2 eV or, if that minimum is no hop away, by a way no higher than its lowest hop. Values are for the settled form unless they say otherwise. Only forms with the H on metal were searched, and a hydroxyl beside trapped electrons may lie lower. Further electrons count as the defect's if a metal within 4.2 Å of the H has a good share of them, so their trap may be a new bond beside it. Some starts at −1 moved metals or an O by 1 to 3 Å to make room for one, and how fast such a form arises is unknown. The learned potential followed up only the first round of those starts, and only where that gave a new or lower form. A hop moves an O or H by over 1.5 Å to another site, or changes what an H is bonded to. It keeps any trapped electrons at every minimum and saddle on its way, and in r²SCAN has a barrier back of at least 0.15 eV. Its barrier is r²SCAN's highest saddle over the start, with no zero-point energy or correction for images. Where it has several, those within 0.1 eV of that one were tested too, and some lower ones, as where its prefactor is large. Its rate adds the waiting time over any of them that lengthens the wait by a quarter or more in some method. An untested one may still be the slowest. A rate is along that one way, and counts no time in any minimum but the start. A hop's end may fall further. A single hop may be undone, so these aren't the activation energies of diffusion. Climbing-image nudged elastic bands (NEBs) ran towards the likeliest neighbouring minima. A saddle was sought at each hump, and any that converged was relaxed down both sides, until saddles, or NEBs with no hump, joined the two ends, or a few rounds had run. The lowest hops found are given, with each sort of end in turn. Rates are from harmonic transition-state theory with quantum modes and no thermal expansion, times Skodje and Truhlar's tunnelling factor for a parabolic barrier. A prefactor is one saddle's rate divided by exp(−barrier/kT), so it includes the zero-point energy, which the barrier leaves out. Every method's rate has r²SCAN's prefactor, in which any other mode within 15 cm⁻¹ of zero counts as 15. The modes are the whole cell's, at the lower cutoff. Structures and charges are r²SCAN's. In, Ga and Zn count as bonded to O within 2.65, 2.35 and 2.5 Å, and to H within 2.45, 2.2 and 2.25. A bond to O is broken or made if it passes that by 0.15 Å on both sides. Coordinates are in Å from the O, the vacant site, the H or the middle of two H.", "film's_making": "The film is modelled by 7 cubic, periodic and stoichiometric cells of 153 atoms, with no surface and no hydrogen of their own. A learned potential cooled each from a melt, at 30 K/ps from 1,900 to 700 K, at no pressure. Most compositions were cooled more slowly, but those like this one then tend to crystallise. 3 more of this film's cells were dropped for beginning to crystallise. r²SCAN relaxed the cells to zero pressure, though a cube keeps a shear stress of about 1 GPa, and aged them: it put a vacancy (neutral, and +2) or a proton at each O, or a hydride beside each metal atom, relaxed, undid that and relaxed again, and kept any form that was over 0.04 eV lower with no O–O or metal–metal bond. A wider search can still find lower ones. A sputtered or ALD film isn't made so, and its structure may differ.", "known_errors": "At 34 sites r²SCAN's search was repeated with twice the effort and another seed. Of their 50 lowest barriers, 37 stayed within 0.05 eV. The rest moved by a median of 24%, and three several-fold, mostly as the defect began in another form. At the full cutoff and with opposite finite differences, 12 hops' r²SCAN prefactors moved by 0.08 of a decade (root mean square; 20%), but the harmonic approximation itself wasn't tested. Converged again in cells eight times as large, in r²SCAN at the lower cutoff, 61 barriers moved by 0.10 eV (root mean square; 12% of their mean), and most where the defect rearranges the film widely. Nine more had saddles whose filled level lay over r²SCAN's conduction edge or within 0.3 eV of it, and at least four of those ionised. Even with their electrons kept at the defect, the nine fell by 25% on average (17% in HSE06 at those structures), and two by over 75%. At the same structures, 31 r²SCAN barriers differed in VASP by 0.05 eV (root mean square; 6%). Against the RPA at the same structures, 36 barriers of defects with H were on average 12% lower in r²SCAN, and 7 to 8% in HSE06 and DD-PBE0, while HISS's scattered by 12%. For 24 of bare vacancies, the root mean square difference was 5% in HSE06 and DD-PBE0, 10% in r²SCAN and 14% in HISS.", "lab_check": "We found no measured barrier or rate that is known to be this defect's, so these values are unchecked. Models of films' anneals and transistors' drift that were built on like calculations have missed their tests against measurements.", "cell": {"atoms": "In18 Zn54 O81", "side_Å": 12.4, "film's_density_g/cm³": 6.03}, "site": "cell 5, site 112 (InZn3), an O that was chosen at random, apart from its cell's others", "charges": [{"charge": "+1", "start": {"vacant_O_site_in_the_perfect_film": {"its_metals_(and_how_many_O_each_has)": "Zn at 1.88 Å (4 O), Zn at 2.02 Å (5 O), Zn at 2.14 Å (4 O), In at 2.14 Å (6 O)", "Bader_charge_e": -1.28, "electron's_potential_energy_over_the_mean_at_O_eV": 0.07}, "hydrogen_is": "H on metal", "hydrogen": [{"nearest_O_Å": 2.664, "its_metals": "Zn at 1.61 Å (3 O), Zn at 2.04 Å (4 O), In at 2.31 Å (5 O)", "Bader_charge_e": -0.44}]}, "search": "36 relaxations at neighbouring places, 23 NEBs and 27 saddles", "ionising": "It can give electrons to the conduction band, as it becomes a hydroxyl. In r²SCAN the lowest such way found has its top 1.68 eV over the start. That is only an upper bound, and has no rate, since the band lies well over its true edge at this k-point.", "hops": [{"hop": "from H on metal to a hydroxyl", "saddles_on_the_way": 1, "H_moves_Å": [2.49], "film's_change": {"furthest_move": "O by 0.76 Å", "move_over_0.5_Å": "1 O", "bonds_broken": "2 Zn–O", "bonds_made": "1 Zn–O"}, "saddle": {"its_unstable_mode_moves_most": "H", "hydrogen": [{"nearest_O_Å": 1.364, "next_O_Å": 2.59, "between_those_O_Å": 2.75, "nearest_O's_metals": "Zn at 2.05 Å (4 O), Zn at 2.11 Å (5 O), Zn at 2.13 Å (4 O), Zn at 2.20 Å (4 O)", "its_metals": "Zn at 1.80 Å (3 O), Zn at 2.02 Å (4 O), Zn at 2.20 Å (5 O)", "Bader_charge_e": 0.05}], "atoms_within_3.5_Å_of_the_moving_H_xyz": "H 0.00 0.00 0.00; O 1.09 -0.82 0.09; Zn -1.06 1.34 -0.55; Zn -0.63 -1.87 0.40; Zn 1.85 1.04 -0.59; O 1.52 1.57 1.39; Zn 1.58 -0.24 2.15; Zn -0.23 2.15 1.81; O 0.55 2.35 -1.49; O -1.72 -2.20 -1.19; Zn 2.16 -1.60 -1.58; O -1.29 -1.78 2.27; O 2.13 0.18 -2.47; Zn -2.40 -0.73 -2.18; O -2.56 1.15 -1.86; In -2.78 -0.23 2.06", "imaginary_wavenumber_cm⁻¹": 1271}, "end": {"hydrogen_is": "a hydroxyl", "hydrogen": [{"nearest_O_Å": 0.973, "next_O_Å": 2.47, "between_those_O_Å": 2.67, "nearest_O's_metals": "Zn at 2.05 Å (5 O), Zn at 2.07 Å (4 O), Zn at 2.10 Å (4 O)", "Bader_charge_e": 0.55}], "trapped_electrons": {"of_the_highest_filled_level": "Zn with 3 O has 19% (and gains 0.53 e), In with 5 O has 8% (and gains 0.29 e), Zn with 3 O has 6% (and gains 0.16 e)", "closest_of_those_metals": "Zn–Zn at 2.52 Å, against 2.81 in the perfect film"}}, "end_over_the_start_eV": {"r²SCAN": 0.61, "HSE06": 0.59, "DD-PBE0": 0.61, "HISS": 0.74}, "barrier_eV": {"r²SCAN": 1.26, "HSE06": 1.35, "DD-PBE0": 1.37, "HISS": 1.62, "HSE06, relaxed": 1.35}, "barrier's_range_across_methods": {"eV": 0.36, "percent_of_their_mean": 26}, "zero-point_change_eV": -0.07, "rates": {"100 °C": {"prefactor_THz": 770.0, "log10_of_the_rate_per_second": {"r²SCAN": -2.1, "HSE06": -3.4, "DD-PBE0": -3.6, "HISS": -6.9, "HSE06, relaxed": -3.4}, "range_in_decades": 4.9, "H's_rate_over_D's": 3.8}, "250 °C": {"prefactor_THz": 260.0, "log10_of_the_rate_per_second": {"r²SCAN": 2.3, "HSE06": 1.4, "DD-PBE0": 1.2, "HISS": -1.1, "HSE06, relaxed": 1.4}, "range_in_decades": 3.5, "H's_rate_over_D's": 2.2}, "400 °C": {"prefactor_THz": 180.0, "log10_of_the_rate_per_second": {"r²SCAN": 4.8, "HSE06": 4.1, "DD-PBE0": 4.0, "HISS": 2.2, "HSE06, relaxed": 4.1}, "range_in_decades": 2.7, "H's_rate_over_D's": 1.8}}, "notes": ["At the end, relaxing in HSE06 led to another structure, with a move of 0.7 Å, so that has no value."]}, {"hop": "from H on metal to a hydroxyl", "saddles_on_the_way": 1, "H_moves_Å": [2.53], "film's_change": {"furthest_move": "O by 0.79 Å", "move_over_0.5_Å": "2 O and 3 Zn", "bonds_broken": "1 Zn–O", "bonds_made": "3 Zn–O"}, "saddle": {"its_unstable_mode_moves_most": "H", "hydrogen": [{"nearest_O_Å": 1.382, "next_O_Å": 2.78, "between_those_O_Å": 3.54, "nearest_O's_metals": "Zn at 2.05 Å (4 O), Zn at 2.06 Å (4 O), Zn at 2.09 Å (4 O), Zn at 2.19 Å (4 O)", "its_metals": "Zn at 1.81 Å (3 O), Zn at 1.85 Å (4 O), Zn at 2.15 Å (4 O)", "Bader_charge_e": -0.03}], "atoms_within_3.5_Å_of_the_moving_H_xyz": "H 0.00 0.00 0.00; O -0.19 -1.22 -0.61; Zn 0.34 1.78 -0.09; Zn 1.18 -0.95 1.07; Zn -1.19 0.12 -1.79; O -1.26 2.07 -1.37; Zn -2.06 -2.02 -0.12; In -1.24 0.51 2.62; O 0.30 -1.01 2.88; O 0.32 0.63 -2.99; Zn 1.24 -2.51 -1.34; O 3.00 -0.30 0.73; O -2.25 -1.44 1.78; O -2.90 -0.76 -1.39; O 1.65 -2.80 0.61; O 1.92 2.77 -0.86", "imaginary_wavenumber_cm⁻¹": 1267}, "end": {"hydrogen_is": "a hydroxyl", "hydrogen": [{"nearest_O_Å": 0.974, "next_O_Å": 2.43, "between_those_O_Å": 2.79, "nearest_O's_metals": "Zn at 2.06 Å (4 O), Zn at 2.07 Å (5 O), Zn at 2.14 Å (4 O)", "Bader_charge_e": 0.49}], "trapped_electrons": {"of_the_highest_filled_level": "Zn with 3 O has 17% (and gains 0.57 e), Zn with 3 O has 12% (and gains 0.46 e)", "closest_of_those_metals": "Zn–Zn at 2.65 Å, against 3.30 in the perfect film"}}, "end_over_the_start_eV": {"r²SCAN": 0.48, "HSE06": 0.36, "DD-PBE0": 0.38, "HISS": 0.61, "HSE06, relaxed": 0.38}, "barrier_eV": {"r²SCAN": 1.38, "HSE06": 1.39, "DD-PBE0": 1.41, "HISS": 1.67, "HSE06, relaxed": 1.41}, "barrier's_range_across_methods": {"eV": 0.3, "percent_of_their_mean": 20}, "zero-point_change_eV": -0.09, "rates": {"100 °C": {"prefactor_THz": 600.0, "log10_of_the_rate_per_second": {"r²SCAN": -3.8, "HSE06": -3.9, "DD-PBE0": -4.2, "HISS": -7.8, "HSE06, relaxed": -4.3}, "range_in_decades": 4.0, "H's_rate_over_D's": 3.7}, "250 °C": {"prefactor_THz": 190.0, "log10_of_the_rate_per_second": {"r²SCAN": 1.0, "HSE06": 0.9, "DD-PBE0": 0.7, "HISS": -1.9, "HSE06, relaxed": 0.7}, "range_in_decades": 2.9, "H's_rate_over_D's": 2.1}, "400 °C": {"prefactor_THz": 120.0, "log10_of_the_rate_per_second": {"r²SCAN": 3.8, "HSE06": 3.7, "DD-PBE0": 3.5, "HISS": 1.6, "HSE06, relaxed": 3.5}, "range_in_decades": 2.2, "H's_rate_over_D's": 1.8}}}, {"hop": "H moves among the metals", "saddles_on_the_way": 1, "H_moves_Å": [4.25], "film's_change": {"furthest_move": "O by 2.51 Å", "move_over_0.5_Å": "10 O, 1 In and 8 Zn", "bonds_broken": "4 In–O and 8 Zn–O", "bonds_made": "5 In–O and 11 Zn–O"}, "saddle": {"its_unstable_mode_moves_most": "H", "hydrogen": [{"nearest_O_Å": 2.29, "its_metals": "Zn at 1.62 Å (3 O), Zn at 1.77 Å (4 O)", "Bader_charge_e": -0.4}], "atoms_within_3.5_Å_of_the_moving_H_xyz": "H 0.00 0.00 0.00; Zn 1.49 0.52 0.35; Zn -1.48 -0.40 -0.89; O -1.97 0.11 1.16; O 0.12 -0.26 -2.34; O 0.69 0.61 2.31; O 2.17 -1.29 -0.14; Zn -0.18 1.59 -2.00; O -0.04 2.62 -0.34; In -0.78 -0.97 2.40; In -0.89 2.07 1.74; Zn 1.81 -1.12 -2.10; O -1.65 -2.38 -0.88; Zn 1.19 -2.83 0.65; O -2.17 1.17 -2.11; O 3.17 1.43 -0.06", "imaginary_wavenumber_cm⁻¹": 155}, "end": {"hydrogen_is": "H on metal", "hydrogen": [{"nearest_O_Å": 2.545, "its_metals": "Zn at 1.62 Å (3 O), Zn at 1.76 Å (3 O), In at 2.38 Å (4 O)", "Bader_charge_e": -0.45}]}, "end_over_the_start_eV": {"r²SCAN": -0.42, "HSE06": -0.29, "DD-PBE0": -0.29, "HISS": -0.22, "HSE06, relaxed": -0.26}, "barrier_eV": {"r²SCAN": 1.95, "HSE06": 2.28, "DD-PBE0": 2.29, "HISS": 2.7, "HSE06, relaxed": 2.27}, "barrier's_range_across_methods": {"eV": 0.75, "percent_of_their_mean": 33}, "zero-point_change_eV": -0.11, "rates": {"100 °C": {"prefactor_THz": 1400.0, "log10_of_the_rate_per_second": {"r²SCAN": -11.2, "HSE06": -15.6, "DD-PBE0": -15.7, "HISS": -21.3, "HSE06, relaxed": -15.5}, "range_in_decades": 10.1, "H's_rate_over_D's": 1.0}, "250 °C": {"prefactor_THz": 1000.0, "log10_of_the_rate_per_second": {"r²SCAN": -3.8, "HSE06": -7.0, "DD-PBE0": -7.0, "HISS": -11.0, "HSE06, relaxed": -6.8}, "range_in_decades": 7.2, "H's_rate_over_D's": 1.0}, "400 °C": {"prefactor_THz": 890.0, "log10_of_the_rate_per_second": {"r²SCAN": 0.4, "HSE06": -2.1, "DD-PBE0": -2.2, "HISS": -5.2, "HSE06, relaxed": -2.0}, "range_in_decades": 5.6, "H's_rate_over_D's": 1.0}}}]}], "note_on_the_runs": "A run of rough relaxations has up to four, with the time of all and the steps of the longest.", "run_times": ["rough r²SCAN relaxations of a search, in our DFT code, 9 runs (153 atoms): 288 to 570 s each on 8 vCPUs (AMD EPYC).", "rough r²SCAN bands, with their saddles and descents, in our DFT code, 23 runs (153 atoms): 85 to 1,381 s each on 8 vCPUs (AMD EPYC).", "r²SCAN saddle search and single point, in our DFT code, 4 runs (153 atoms): 289 to 368 s each on 8 vCPUs (AMD EPYC).", "single points in HSE06, DD-PBE0, HISS, with the search for lower states, in our DFT code, 6 runs (153 atoms): 33 to 80 s each on one H200.", "HSE06 saddle search and single point, in our DFT code, 3 runs (153 atoms): 24 to 46 s each on one H200.", "r²SCAN relaxation and single point, in our DFT code, 3 runs (153 atoms): 206 to 254 s each on 8 vCPUs (AMD EPYC).", "HSE06 relaxation and single point, in our DFT code, 3 runs (153 atoms): 18 to 32 s each on one H200.", "the whole cell's rough r²SCAN force constants, by finite differences, in our DFT code, 4 runs (153 atoms): 131 to 146 s each on one H200."]}